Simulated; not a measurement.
{"formula": "Bi(SO4)F", "space_group": "Pnma", "property": "phonon spectrum", "method": {"name": "harmonic phonons by finite displacements in r²SCAN", "program": "Our DFT code for the forces and phonopy 4.13 for the dynamical matrices, with our own scripts for the force constants, their interpolation and the sums", "known_error": "In our tests of r²SCAN, 11 of 136 crystals with a measured structure had an imaginary mode, and in 7 crystals whose lowest mode was at 20i to 73i cm⁻¹, VASP's lay within 9 cm⁻¹ of it. Those tests had phonopy's usual interpolation, and not this one, which hasn't been tested against measurement. It's least sure for the softest sound waves, which it can make too stiff or too soft, above all in layers, chains or molecules."}, "notes": ["The force constants are from frozen waves at 8 distinct wavevectors, on a superlattice that is at least 13 Å across.", "The LO–TO splitting is from Born charges and ε∞ found by perturbation theory in our DFT code with r²SCAN.", "The optical frequencies at Γ are without the shift of the longitudinal modes.", "The zone's boundary is listed only where a wave doubles the cell.", "A negative frequency is an imaginary one.", "Wavevectors q are in the reciprocal axes of the conventional cell.", "The vibrations are calculated without spin–orbit coupling, which can shift them with such heavy atoms.", "The remaining notes are on the crystal's structure and ground state.", "With spin–orbit coupling a gap in r²SCAN is usually too narrow, so it needn't be nearer the real one than the gap without."], "caution": "Some of these results are doubtful; see the notes after them.", "structure": {"cell": {"a": 8.633, "b": 7.091, "c": 6.587}, "sites": [["Bi", "4c", 0.0591, 0.25, 0.1649], ["S", "4c", 0.4103, 0.25, 0.8173], ["O", "4c", 0.0216, 0.25, 0.5133], ["O", "4c", 0.25, 0.25, 0.8844], ["O", "8d", 0.058, 0.5841, 0.1832], ["F", "4c", 0.2913, 0.25, 0.3046]], "relaxed_in": "r²SCAN", "starting_structure": "a guess, made by putting other elements into another crystal's structure, and relaxing or resizing it with learned potentials"}, "values": {"has_imaginary_modes": true, "most_imaginary_frequency_cm-1": -33, "most_imaginary_at": "q = (0, 0, 1/2)", "highest_frequency_cm-1": 1250, "optical_frequencies_at_gamma_cm-1": [-26, 35, 36, 37, 43, 57, 59, 61, 67, 69, 69, 80, 83, 97, 97, 103, 116, 117, 121, 122, 128, 130, 132, 136, 143, 146, 156, 157, 157, 158, 164, 179, 179, 191, 193, 208, 209, 220, 221, 224, 225, 253, 256, 389, 395, 402, 405, 436, 455, 460, 465, 471, 477, 574, 574, 582, 586, 593, 594, 607, 610, 622, 624, 626, 628, 975, 976, 985, 991, 1002, 1006, 1012, 1012, 1081, 1089, 1092, 1099, 1162, 1171, 1209, 1246], "highest_longitudinal_frequency_at_gamma_cm-1": 1250, "frequencies_at_zone_boundary_cm-1": {"q = (0, 0, 1/2)": [-33, -33, 49, 49, 50, 50, 59, 59, 71, 71, 74, 74, 88, 88, 93, 93, 98, 98, 103, 103, 121, 121, 126, 126, 128, 128, 147, 147, 153, 153, 164, 164, 174, 174, 189, 189, 207, 207, 210, 210, 224, 224, 239, 239, 248, 248, 392, 392, 404, 404, 442, 442, 461, 461, 475, 475, 576, 576, 582, 582, 595, 595, 607, 607, 620, 620, 630, 630, 978, 978, 985, 985, 1006, 1006, 1010, 1010, 1086, 1086, 1148, 1148, 1183, 1183, 1227, 1227], "q = (0, 1/2, 1/2)": [7, 7, 48, 48, 55, 55, 67, 67, 79, 79, 81, 81, 93, 93, 100, 100, 105, 105, 108, 108, 124, 124, 136, 136, 137, 137, 152, 152, 171, 171, 174, 174, 188, 188, 196, 196, 219, 219, 230, 230, 236, 236, 248, 248, 253, 253, 392, 392, 403, 403, 441, 441, 460, 460, 471, 471, 580, 580, 582, 582, 596, 596, 609, 609, 620, 620, 625, 625, 990, 990, 996, 996, 1025, 1025, 1032, 1032, 1094, 1094, 1136, 1136, 1187, 1187, 1199, 1199], "q = (1/2, 0, 0)": [9, 9, 45, 45, 47, 47, 62, 62, 67, 67, 70, 70, 77, 77, 96, 96, 102, 102, 108, 108, 118, 118, 118, 118, 129, 129, 132, 132, 152, 152, 156, 156, 160, 160, 184, 184, 194, 194, 208, 208, 224, 224, 228, 228, 371, 371, 395, 395, 400, 400, 428, 428, 463, 463, 474, 474, 574, 574, 584, 584, 601, 601, 605, 605, 625, 625, 626, 626, 976, 976, 988, 988, 1004, 1004, 1013, 1013, 1085, 1085, 1097, 1097, 1189, 1189, 1248, 1248], "q = (0, 1/2, 0)": [21, 21, 24, 24, 53, 53, 56, 56, 69, 69, 75, 75, 79, 79, 92, 92, 105, 105, 114, 114, 114, 114, 131, 131, 150, 150, 150, 150, 157, 157, 164, 164, 180, 180, 193, 193, 220, 220, 222, 222, 237, 237, 247, 247, 255, 255, 392, 392, 404, 404, 443, 443, 465, 465, 470, 470, 579, 579, 584, 584, 594, 594, 609, 609, 624, 624, 626, 626, 993, 993, 996, 996, 1032, 1032, 1056, 1056, 1079, 1079, 1106, 1106, 1165, 1165, 1222, 1222], "q = (1/2, 0, 1/2)": [32, 32, 51, 51, 58, 58, 67, 67, 67, 67, 72, 72, 83, 83, 96, 96, 98, 98, 109, 109, 122, 122, 122, 122, 130, 130, 133, 133, 152, 152, 162, 162, 166, 166, 189, 189, 201, 201, 207, 207, 222, 222, 230, 230, 381, 381, 390, 390, 395, 395, 401, 401, 461, 461, 468, 468, 576, 576, 582, 582, 601, 601, 604, 604, 621, 621, 630, 630, 979, 979, 985, 985, 1005, 1005, 1010, 1010, 1088, 1088, 1132, 1132, 1188, 1188, 1229, 1229], "q = (1/2, 1/2, 0)": [50, 50, 50, 50, 62, 62, 62, 62, 80, 80, 80, 80, 94, 94, 94, 94, 108, 108, 108, 108, 120, 120, 120, 120, 143, 143, 143, 143, 156, 156, 156, 156, 188, 188, 188, 188, 224, 224, 224, 224, 237, 237, 237, 237, 385, 385, 385, 385, 399, 399, 399, 399, 468, 468, 468, 468, 582, 582, 582, 582, 602, 602, 602, 602, 625, 625, 625, 625, 994, 994, 994, 994, 1041, 1041, 1041, 1041, 1082, 1082, 1082, 1082, 1206, 1206, 1206, 1206], "q = (1/2, 1/2, 1/2)": [56, 56, 56, 56, 58, 58, 58, 58, 86, 86, 86, 86, 99, 99, 99, 99, 105, 105, 105, 105, 122, 122, 122, 122, 146, 146, 146, 146, 166, 166, 166, 166, 191, 191, 191, 191, 225, 225, 225, 225, 235, 235, 235, 235, 384, 384, 384, 384, 399, 399, 399, 399, 462, 462, 462, 462, 581, 581, 581, 581, 604, 604, 604, 604, 623, 623, 623, 623, 993, 993, 993, 993, 1029, 1029, 1029, 1029, 1110, 1110, 1110, 1110, 1196, 1196, 1196, 1196]}, "dispersion_cm-1": {"(ζ, 0, 0)": {"ζ = 0": [-26, 0, 0, 0, 35, 36, 37, 43, 57, 59, 61, 67, 69, 70, 80, 83, 97, 103, 116, 117, 121, 122, 128, 130, 132, 136, 137, 143, 156, 157, 157, 158, 160, 164, 179, 181, 191, 193, 208, 209, 220, 222, 224, 225, 256, 389, 395, 397, 402, 405, 436, 455, 460, 465, 471, 477, 574, 574, 582, 586, 594, 600, 607, 610, 622, 626, 626, 628, 975, 976, 985, 991, 1002, 1007, 1012, 1012, 1081, 1089, 1092, 1106, 1162, 1209, 1246, 1250], "ζ = 1/4*": [6, 7, 25, 30, 48, 49, 54, 54, 59, 64, 66, 68, 68, 77, 77, 90, 99, 102, 112, 115, 121, 121, 125, 128, 130, 131, 136, 138, 147, 156, 157, 158, 159, 163, 178, 186, 191, 194, 208, 208, 222, 224, 224, 227, 296, 391, 397, 400, 404, 407, 420, 448, 462, 464, 473, 476, 574, 574, 582, 586, 597, 601, 605, 608, 623, 626, 626, 627, 975, 976, 986, 990, 1003, 1006, 1013, 1013, 1082, 1088, 1093, 1103, 1171, 1204, 1246, 1249], "ζ = 1/2": [9, 9, 45, 45, 47, 47, 62, 62, 67, 67, 70, 70, 77, 77, 96, 96, 102, 102, 108, 108, 118, 118, 118, 118, 129, 129, 132, 132, 152, 152, 156, 156, 160, 160, 184, 184, 194, 194, 208, 208, 224, 224, 228, 228, 371, 371, 395, 395, 400, 400, 428, 428, 463, 463, 474, 474, 574, 574, 584, 584, 601, 601, 605, 605, 625, 625, 626, 626, 976, 976, 988, 988, 1004, 1004, 1013, 1013, 1085, 1085, 1097, 1097, 1189, 1189, 1248, 1248]}, "(0, ζ, 0)": {"ζ = 0": [-26, 0, 0, 0, 35, 36, 37, 43, 59, 61, 62, 67, 69, 69, 80, 83, 97, 97, 103, 116, 120, 121, 122, 128, 130, 136, 143, 146, 146, 156, 157, 158, 164, 179, 179, 191, 193, 208, 209, 220, 221, 224, 225, 253, 256, 275, 389, 395, 402, 405, 436, 455, 460, 465, 471, 477, 574, 576, 582, 586, 593, 594, 607, 610, 622, 624, 626, 628, 976, 985, 991, 1002, 1006, 1012, 1012, 1081, 1089, 1092, 1099, 1112, 1162, 1171, 1209, 1246], "ζ = 1/4*": [8, 12, 17, 33, 44, 51, 54, 58, 66, 67, 69, 71, 71, 72, 85, 95, 98, 102, 109, 112, 118, 121, 130, 130, 134, 141, 147, 149, 151, 155, 157, 164, 179, 179, 191, 193, 196, 220, 220, 221, 225, 225, 229, 253, 256, 266, 390, 394, 402, 405, 438, 451, 462, 466, 470, 475, 576, 579, 581, 587, 593, 595, 608, 610, 623, 624, 626, 627, 987, 987, 987, 1007, 1017, 1022, 1028, 1074, 1083, 1086, 1100, 1112, 1162, 1169, 1211, 1237], "ζ = 1/2": [21, 21, 24, 24, 53, 53, 56, 56, 69, 69, 75, 75, 79, 79, 92, 92, 105, 105, 114, 114, 114, 114, 131, 131, 150, 150, 150, 150, 157, 157, 164, 164, 180, 180, 193, 193, 220, 220, 222, 222, 237, 237, 247, 247, 255, 255, 392, 392, 404, 404, 443, 443, 465, 465, 470, 470, 579, 579, 584, 584, 594, 594, 609, 609, 624, 624, 626, 626, 993, 993, 996, 996, 1032, 1032, 1056, 1056, 1079, 1079, 1106, 1106, 1165, 1165, 1222, 1222]}, "(0, 0, ζ)": {"ζ = 0": [-26, 0, 0, 0, 35, 36, 37, 43, 57, 59, 61, 67, 69, 69, 80, 83, 97, 97, 103, 116, 117, 121, 122, 130, 132, 135, 143, 146, 152, 157, 157, 158, 164, 179, 179, 187, 191, 208, 209, 220, 221, 222, 225, 253, 256, 267, 389, 395, 402, 405, 439, 455, 460, 465, 473, 477, 574, 574, 582, 586, 593, 594, 607, 610, 622, 624, 628, 634, 975, 976, 985, 991, 1005, 1006, 1012, 1012, 1081, 1089, 1099, 1162, 1171, 1204, 1220, 1246], "ζ = 1/4*": [-31, -17, 32, 36, 41, 47, 51, 60, 62, 63, 65, 75, 78, 78, 87, 88, 91, 99, 103, 109, 117, 123, 126, 130, 131, 133, 148, 150, 155, 155, 156, 169, 169, 176, 180, 182, 192, 207, 208, 221, 222, 223, 228, 250, 254, 258, 390, 394, 403, 405, 442, 448, 460, 462, 473, 478, 575, 575, 581, 585, 593, 595, 607, 607, 622, 624, 628, 633, 977, 977, 984, 989, 1005, 1006, 1011, 1012, 1083, 1085, 1124, 1160, 1175, 1195, 1222, 1237], "ζ = 11/24*": [-34, -32, 48, 48, 49, 51, 57, 61, 69, 72, 74, 74, 87, 89, 91, 95, 96, 100, 102, 103, 121, 122, 126, 126, 127, 130, 147, 147, 153, 153, 163, 165, 174, 174, 188, 188, 207, 207, 207, 213, 224, 224, 237, 242, 248, 249, 391, 392, 404, 404, 442, 443, 461, 461, 474, 476, 576, 576, 582, 583, 595, 595, 607, 608, 619, 620, 630, 631, 978, 979, 984, 986, 1006, 1006, 1010, 1010, 1085, 1086, 1145, 1151, 1182, 1185, 1226, 1228], "ζ = 1/2": [-33, -33, 49, 49, 50, 50, 59, 59, 71, 71, 74, 74, 88, 88, 93, 93, 98, 98, 103, 103, 121, 121, 126, 126, 128, 128, 147, 147, 153, 153, 164, 164, 174, 174, 189, 189, 207, 207, 210, 210, 224, 224, 239, 239, 248, 248, 392, 392, 404, 404, 442, 442, 461, 461, 475, 475, 576, 576, 582, 582, 595, 595, 607, 607, 620, 620, 630, 630, 978, 978, 985, 985, 1006, 1006, 1010, 1010, 1086, 1086, 1148, 1148, 1183, 1183, 1227, 1227]}}, "density_of_states": {"bin_width_cm-1": 100, "percent_of_modes": [19, 24, 10, 4, 9, 7, 8, 0, 0, 4, 8, 4, 3], "percent_imaginary": 0.4}, "mean_frequency_cm-1": null, "zero_point_energy_meV_per_atom": null, "vibrational_entropy_J_per_K_mol_atoms": null, "isochoric_heat_capacity_J_per_K_mol_atoms": null}, "ground_state": {"method": "r²SCAN", "program": "our DFT code", "energy_above_hull_meV_per_atom": 4, "magnetic_order": "none"}, "notes_on_the_results": {"notes": ["For the interpolation, each force constant, apart from the dipoles' part, which is summed by Ewald's method, is shared among its pair's periodic images, with weights that fall as the seventh power of their distance, and the shares are then adjusted to meet Born and Huang's conditions of rotational invariance and zero stress. That leaves the modes at the superlattice's own wavevectors as they were calculated.", "There are imaginary modes at 2 of the 8 wavevectors that were calculated. The lowest calculated mode is 33i cm⁻¹ at q = (0, 0, 1/2). It has 63% of its kinetic energy on O, 18% on F and 14% on Bi. O moves furthest. So the crystal would distort at 0 K, unless zero-point motion prevents it. Heat can make such a structure stable, which harmonic phonons can't show.", "The sums over the modes don't count as values, since they need every mode to be real. With every imaginary mode, which is 0.4% of all, taken as a real one of the same size, the sums over the zone give a mean frequency of 418 cm⁻¹, a zero-point energy of 77.7 meV per atom, and at 298 K an entropy of 24.0 and a heat capacity of 17.7 J/(K·mol of atoms). The lowest gap in the spectrum runs from 478 to 574 cm⁻¹.", "The dispersion's lines are in the reciprocal axes of the conventional cell, and run from Γ up to the wave that doubles the primitive cell. A point with * is interpolated, which is least sure for the lowest branches, and can make a real mode imaginary, or an imaginary one real. At ζ = 0 the longitudinal modes have their shift for that direction.", "The remaining notes are on the crystal's structure and ground state.", "Learned potentials relaxed some other structures of this formula and put them higher, and DFT didn't calculate them, so one may still be lower.", "Without spin–orbit coupling, a wide gap in r²SCAN of an oxide of Bi is typically within about 10% of the measured edge of absorption."]}, "run_times": {"this_property": ["Our DFT code, r²SCAN single point (28 atoms, 32 k-points): 22 s on 4 vCPUs (AMD EPYC).", "Our DFT code, r²SCAN single point, 109 runs: from 7 s (28 atoms, 32 k-points) to 46 s (56 atoms, 16 k-points) on 16 vCPUs (AMD EPYC), summing to 47 min.", "Our DFT code, r²SCAN DFPT permittivity and Born charges with their ground state (28 atoms, 24 k-points, further k-points of its own for the field's response): 36 s on 16 vCPUs (AMD EPYC).", "phonopy, phonon spectrum and thermal properties from given force constants (28 atoms): 5 s on 4 vCPUs (AMD EPYC).", "phonopy, phonon spectrum and thermal properties from given force constants (28 atoms): 56 s on 1 vCPU (Intel Xeon).", "phonopy, phonon density of states from given force constants (28 atoms): 9 s on 1 vCPU (Intel Xeon).", "phonopy, phonon dispersion from given force constants (28 atoms): 1 s on 1 vCPU (Intel Xeon).", "Together these used 13 vCPU-hours."]}}